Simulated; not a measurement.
{"property": "segregation of a dopant, solute or vacancy to a planar fault", "host": "AlN", "host_structure": "wurtzite", "fault": "prismatic stacking fault on (1 1 -2 0), with a shift of 1/2[1 -1 0 1]", "guest": "Cd on a site of Al, at a charge of −1", "series": ["Guests on sites of Al at the prismatic stacking fault on (1 1 -2 0), with a shift of 1/2[1 -1 0 1] in wurtzite AlN"], "definition": "A segregation energy is that of the cell with the guest at a site, less that with it at the reference, 11.8 Å from the fault's middle. A negative one means that the fault binds the guest. The cell has a uniform background of opposite charge, and no free carriers. The record is for this charge alone, which needn't be the stable one.", "method": "r²SCAN, with plane waves and PAW, in a fixed periodic cell of 240 sites, in which the faults lie 23 Å apart and the guest 10.0 Å from its images. The learned potential PET-MAD, which knows no charge, relaxed 24 starts, with the guest or its neighbours pushed off each site. r²SCAN relaxed every atom, from each ideal site, shaken and without symmetry. The plane waves faded out smoothly about a cutoff of 510 eV, with Gaussian smearing of 0.01 eV, and energies are taken to zero width. The k-mesh was 2×2×1, shifted off Γ. The DFT code's search for lower electronic states ran on each final structure, and included magnetic ones. HSE06 and PBEsol repeated the main sites as single points on r²SCAN's structures, at 480 and 480 eV. The structures were scaled by 1.002 for PBEsol, which brings the pure host to that functional's own volume. There is no spin–orbit coupling, and no vibration or temperature. Neighbours are listed out to 2.30 Å, or to 1.22 times the nearest one's distance if that is more.", "known_errors": "No segregation energy has been checked against a measurement. Wider or longer cells moved ten guests' energies by 0.003 eV (3%) on average, and at most by 0.019. A search with about three times the starts, and harder shakes, changed one of 32 cases drawn at random by over 0.01 eV: an interstitial H, by 0.08. None of those guests had a lone pair.", "segregation_energy_on_the_site_nearest_the_fault's_middle_eV": {"r2SCAN": -0.502, "HSE06": -0.454, "PBEsol": -0.445}, "agreement": "The methods agree on the sign. They span 0.057, or 12% of their mean size.", "sites": [{"height_ang": -0.9, "segregation_energy_eV": {"r2SCAN": -0.502, "HSE06": -0.454, "PBEsol": -0.445}, "r2SCAN": {"without_the_guest": {"neighbours_ang": "1 N at 1.863, 2 N at 1.898, 1 N at 1.947", "bader_charge_e": 2.49}, "neighbours_ang": "1 N at 2.106, 1 N at 2.142, 1 N at 2.205, 1 N at 2.452", "move_off_the_site_ang": 0.27, "bader_charge_e": 0.96, "gap_on_a_mesh_that_misses_the_band_edges_eV": 4.26}}, {"height_ang": -2.42, "segregation_energy_eV": {"r2SCAN": 0.428, "HSE06": 0.415, "PBEsol": 0.38}, "r2SCAN": {"without_the_guest": {"neighbours_ang": "1 N at 1.845, 1 N at 1.879, 2 N at 1.895", "bader_charge_e": 2.5}, "neighbours_ang": "1 N at 2.108, 1 N at 2.154, 2 N at 2.168", "move_off_the_site_ang": 0.06, "bader_charge_e": 0.98, "gap_on_a_mesh_that_misses_the_band_edges_eV": 4.31}}, {"height_ang": -3.98, "segregation_energy_eV": {"r2SCAN": -0.025}, "r2SCAN": {"without_the_guest": {"neighbours_ang": "3 N at 1.889, 1 N at 1.899", "bader_charge_e": 2.5}, "neighbours_ang": "2 N at 2.165, 1 N at 2.172, 1 N at 2.182", "move_off_the_site_ang": 0.01, "bader_charge_e": 0.97, "gap_on_a_mesh_that_misses_the_band_edges_eV": 4.51}}, {"height_ang": -5.53, "segregation_energy_eV": {"r2SCAN": 0.015}, "r2SCAN": {"without_the_guest": {"neighbours_ang": "3 N at 1.888, 1 N at 1.900", "bader_charge_e": 2.5}, "neighbours_ang": "3 N at 2.165, 1 N at 2.184", "move_off_the_site_ang": 0.01, "bader_charge_e": 0.97, "gap_on_a_mesh_that_misses_the_band_edges_eV": 4.47}}, {"height_ang": -10.19, "segregation_energy_eV": {"r2SCAN": -0.001}, "r2SCAN": {"without_the_guest": {"neighbours_ang": "3 N at 1.888, 1 N at 1.900", "bader_charge_e": 2.5}, "neighbours_ang": "3 N at 2.166, 1 N at 2.184", "move_off_the_site_ang": 0.01, "bader_charge_e": 0.97, "gap_on_a_mesh_that_misses_the_band_edges_eV": 4.37}}, {"height_ang": 11.75, "role": "the reference", "stands_at_eV": 0.0, "r2SCAN": {"without_the_guest": {"neighbours_ang": "3 N at 1.888, 1 N at 1.900", "bader_charge_e": 2.5}, "neighbours_ang": "3 N at 2.166, 1 N at 2.183", "move_off_the_site_ang": 0.01, "bader_charge_e": 0.97, "gap_on_a_mesh_that_misses_the_band_edges_eV": 4.36}}], "clean_fault_r2SCAN": {"energy_mJ_per_m2": 1136, "expansion_along_the_normal_ang": 0.19, "volume_for_each_site_ang3": 10.49}, "perfect_crystal_r2SCAN": {"space_group": "P6_3mc (186)", "unstrained_cell_to_which_the_indices_refer": {"a_ang": 3.107, "b_ang": 3.107, "c_ang": 4.979, "alpha": 90.0, "beta": 90.0, "gamma": 120.0}, "bulk_modulus_at_fixed_shape_and_sites_GPa": 211, "unstrained_gap_eV": 4.91}, "structures_r2SCAN": {"about": "The atoms are those nearest the guest, in Å from it, with z along the fault's normal.", "cell_ang": [[9.958, 0.0, 0.0], [0.0, 10.763, 0.0], [-2.489, 0.0, 23.493]], "at_a_height_of_-0.9_ang": ["Cd 0.000 0.000 0.000", "N 0.691 0.774 -1.832", "N 0.701 -0.328 1.997", "N -2.199 -0.159 -0.033", "N 0.667 -2.359 0.052", "Al 0.023 -2.069 1.758", "Al 0.010 2.459 -1.636", "Al 2.522 0.668 -1.596", "Al -2.546 0.680 -1.594", "N 3.092 -0.207 -0.047", "Al -2.538 -0.271 1.780", "Al 2.540 -0.299 1.792", "Al -0.001 -0.248 -3.172", "Al -2.509 -2.028 -0.042", "Al 2.496 -2.087 -0.023", "N 0.594 3.271 -0.069", "N -1.893 -2.105 1.761", "Al 0.012 -2.968 -1.526", "Al 0.002 0.632 3.343", "N -1.893 2.453 -1.599"], "at_the_reference": ["Cd 0.000 0.000 0.000", "N 0.698 -2.050 0.000", "N 0.698 1.017 1.780", "N 0.698 1.017 -1.780", "N -2.183 -0.003 0.000", "N 3.098 -0.003 0.000", "Al -2.520 0.900 1.567", "Al -2.520 0.900 -1.567", "Al -2.520 -1.812 0.000", "Al 2.531 0.907 1.579", "Al 2.531 0.907 -1.579", "Al 2.532 -1.825 0.000", "Al 0.024 2.706 -1.587", "Al 0.024 2.706 1.586", "Al 0.023 -2.729 -1.557", "Al 0.023 -2.729 1.557", "Al 0.022 0.010 -3.144", "Al 0.022 0.010 3.144"]}, "run_times": ["r²SCAN relaxation of the perfect crystal, in the DFT code (4 atoms): 10 s on 8 vCPUs (AMD EPYC).", "a search of a boundary's structures on the learned potential PET-MAD (60 atoms): 63 s on 16 vCPUs (AMD EPYC).", "r²SCAN relaxation of a fault, with single points of it and of the perfect crystal, in the DFT code (60 atoms): 410 s on 16 vCPUs (AMD EPYC).", "a search of a guest's sites and forms on the learned potential PET-MAD (240 atoms): 111 s on 16 vCPUs (Intel Xeon).", "r²SCAN runs of the wide cell without a guest, in the DFT code, 2 runs (240 atoms): 17 to 88 s each on 16 vCPUs (AMD EPYC, Intel Xeon).", "r²SCAN relaxation and single point of a guest at one site, in the DFT code, 6 runs (240 atoms): 153 to 367 s each on 16 vCPUs (AMD EPYC, Intel Xeon).", "HSE06 single points on r²SCAN's structures, in the DFT code (240 atoms): 2,075 s on 32 vCPUs (AMD EPYC 9755).", "PBEsol search for the perfect crystal's volume, in the DFT code (4 atoms): 4 s on 8 vCPUs (AMD EPYC).", "PBEsol single points on r²SCAN's structures, in the DFT code, 3 runs (240 atoms): 83 to 88 s each on 16 vCPUs (AMD EPYC, Intel Xeon)."]}